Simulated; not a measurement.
{"material": "Pbcn MgTe₂O₅(110) on P3₁21 Te(10-10)", "family": "junctions of semiconductors and insulators", "design": {"substrate": "Te", "film": "MgTe2O5", "fit": 1}, "method": "One abrupt interface between two stoichiometric slabs in vacuum, at 0 K, with the film strained to the substrate. Indices are on the axes of each space group's standard setting. Each crystal was relaxed beforehand in r²SCAN+rVV10 in VASP. The learned potential PET-MAD ranked its faces and endings, and with D3 chose the arrangement, and but for magnetic metals and some other magnets set the film's thinning and inner displacements and each slab's far face, which DFT holds as they are. r²SCAN+rVV10 in our DFT code (PAW, 480 eV, dipole correction) relaxed up to 6 Å on each side of the interface, and the same atoms of each slab alone, for up to three pairs of endings. The values are those of the pair with the highest work of separation less the cost of its two cuts, which is the potential's less what the bare slabs gain in DFT. Band edges are those of the unstrained bulk crystals in HSE06, plus any spin–orbit shift from r²SCAN in VASP, lined up by the atoms' potentials in each slab's middle, and followed to the interface along any field there.", "check_against_measurements": {"summary": "The valence offsets were compared with published measurements on 103 pairs, whatever face was measured, and the conduction offsets on 40, many of them derived from measured gaps. They were 0.91 and 0.93 eV off (root mean square). Half of the valence offsets were within 0.38 eV, but 19 missed by over 1 eV, and the worst by 3.9 eV. Sorted afterwards, those with a face that is said to be made neutral by a partly filled plane, or with a warning of a field, did no better than predicting no change, and those with a gap of over 6 eV were about 1.2 eV off. The work and the dipole are unchecked. About a fifth of the library was added after this comparison: most of its magnets, ordered alloys and semimetals, every crystal of over 24 atoms, and those with Pr, Nd or a noble gas.", "properties": {"valence offset": {"bar": "missed, with a mean error in a change of 0.92 eV, against a bar of 0.35 and 1.76 for predicting no change", "least_change_taken_as_resolved": "0.95 eV"}, "conduction offset": {"bar": "missed, with a mean error in a change of 0.70 eV, against a bar of 0.35 and 1.42 for predicting no change", "least_change_taken_as_resolved": "0.95 eV"}}}, "warnings": ["Only those faces of MgTe₂O₅ that have small cells were tried, so it may have one of lower energy.", "Nothing tests how far the two crystals would react in time, or whether this interface could be grown. Other faces, endings or oxygen contents can give very different values."], "caution": "Some of these results are doubtful; see the notes after them.", "substrate": {"formula": "Te", "space_group": "P3_121", "lattice_lengths_A": [4.467, 4.467, 5.95], "face": "(10-10)", "cells_in_the_ending": 1, "outer_planes_before_relaxing": "Te, Te at 1.0 Å, Te at 2.1 Å", "hse06_gap_eV": 0.41, "r2scan_rvv10_gap_without_spin_orbit_coupling_eV": 0.34, "spin_orbit_coupling_included": true, "bare_ionisation_energy_eV": 4.7, "bare_electron_affinity_eV": 4.29}, "film": {"formula": "MgTe2O5", "space_group": "Pbcn", "lattice_lengths_A": [7.217, 10.587, 5.939], "face": "(110)", "cells_in_the_ending": 1, "outer_planes_before_relaxing": "Mg₂O₂, O₂ at 0.4 Å, Te₂O₂ at 1.2 Å, O₄ at 2.4 Å (the cut goes through a plane of Mg₂O₄, and leaves it partly filled, with Mg₂O₂)", "on_the_relaxed_bare_face": "each element's outermost atom lies at a depth of 0.0 Å for O, 0.6 Å for Mg and 0.8 Å for Te", "note": "The lattice lengths are the unstrained crystal's, and the bare levels the strained film's.", "hse06_gap_eV": 3.27, "r2scan_rvv10_gap_without_spin_orbit_coupling_eV": 2.68, "spin_orbit_coupling_included": true, "bare_ionisation_energy_eV": 6.22, "bare_electron_affinity_eV": 2.95}, "fit": "1 cell of MgTe₂O₅(110) on 3 of Te(10-10), with [001] along [0001], in 79.7 Å² and 182 atoms; the film is strained by +4.6% and +0.2% in the plane and −1.6% along its normal", "values": {"valence_offset_eV": -1.17, "conduction_offset_eV": 1.69, "work_of_separation_J_per_m2": 0.29, "shortest_distance_across_A": 3.26, "interface_dipole_eV": 0.35, "alignment": "straddling (type I), with the lower conduction edge in Te and the higher valence edge in Te"}, "standard_errors": {}, "definitions": {"valence_offset_eV": "The film's valence edge less the substrate's.", "conduction_offset_eV": "The film's conduction edge less the substrate's.", "work_of_separation_J_per_m2": "The energy to part the interface into two relaxed slabs, with the film still strained.", "shortest_distance_across_A": "The shortest distance between an atom of the substrate and one of the film.", "interface_dipole_eV": "How far joining raises the film's levels against the substrate's, from where a common vacuum level puts them."}, "search": ["the learned potential PET-MAD, with D3's dispersion, relaxed 32 placings, and has a work of separation of 0.28 J/m² for this one", "Te ends, before relaxing and in one cell of its face, in Te, Te at 1.0 Å, Te at 2.1 Å", "MgTe₂O₅ ends, before relaxing and in one cell of its face, in Mg₂O₂, O₂ at 0.4 Å, Te₂O₂ at 1.2 Å, O₄ at 2.4 Å (the cut goes through a plane of Mg₂O₄, and leaves it partly filled, with Mg₂O₂)"], "other_endings": [], "bonding": "shortest distance across 3.26 Å (O–Te, the film's atom first); contacts within 1.17 times their covalent radii and 0.7 Å of both atoms' shortest: none", "structure": {"cell_A": [[0.0, 5.95, 0.0], [-13.4, 0.0, 0.0], [0.0, 0.0, 60.48]], "symbols": "Te Te Te Te Te Te Te Te Te Te Te Te Te Te Te Te Te Te Te Te Te Te Te Te Te Te Te Te Te Te Te Te Te Te Te Te Te Te Te Te Te Te Te Te Te Te Te Te Te Te Te Te Te Te O O Mg Mg O O Te Te O O O O O O Te Te Te Te O O O O O O Te Te O O Mg Mg O O O O Mg Mg O O Te Te O O O O O O Te Te Te Te O O O O O O Te Te O O Mg Mg O O O O Mg Mg O O Te Te O O O O O O Te Te Te Te O O O O O O Te Te O O Mg Mg O O O O Mg Mg O O Te Te O O O O O O Te Te Te Te O O O O O O Te Te O O Mg Mg O O", "substrate_atoms": 54, "positions_from_the_learned_potential_A": [[-6.18, 5.84, 6.78], [-7.86, 1.9, 7.69], [-6.12, 3.88, 8.81], [-8.36, 5.94, 10.7], [-5.65, 1.98, 11.71], [-8.34, 3.97, 12.74], [-6.11, 0.0, 14.56], [-7.88, 1.98, 15.58], [-6.11, 3.97, 16.61], [-8.34, 0.0, 18.42], [-5.65, 1.98, 19.45], [-8.34, 3.97, 20.48], [-6.11, 0.0, 22.29], [-7.88, 1.98, 23.32], [-6.11, 3.97, 24.34], [-8.43, 0.07, 26.19], [-5.59, 2.04, 27.4], [-8.42, 3.91, 28.05], [-1.72, 5.84, 6.78], [-3.4, 1.9, 7.69], [-1.65, 3.88, 8.81], [-3.89, 5.94, 10.7], [-1.18, 1.98, 11.71], [-3.87, 3.97, 12.74], [-1.64, 0.0, 14.56], [-3.42, 1.98, 15.58], [-1.64, 3.97, 16.61], [-3.87, 0.0, 18.42], [-1.18, 1.98, 19.45], [-3.87, 3.97, 20.48], [-1.64, 0.0, 22.29], [-3.42, 1.98, 23.32], [-1.65, 3.97, 24.34], [-3.85, 0.07, 26.28], [-1.25, 2.06, 27.16], [-3.94, 4.1, 28.35], [-10.65, 5.84, 6.78], [-12.33, 1.9, 7.69], [-10.58, 3.88, 8.81], [-12.83, 5.94, 10.7], [-10.12, 1.98, 11.71], [-12.81, 3.97, 12.74], [-10.57, 0.0, 14.56], [-12.35, 1.98, 15.58], [-10.57, 3.97, 16.61], [-12.81, 0.0, 18.42], [-10.12, 1.98, 19.45], [-12.81, 3.97, 20.48], [-10.57, 0.0, 22.29], [-12.35, 1.98, 23.32], [-10.59, 3.98, 24.35], [-12.89, 0.06, 26.15], [-10.31, 2.01, 27.17], [-12.93, 4.04, 28.17], [-4.81, 3.65, 53.7], [-11.52, 3.58, 53.7], [-9.6, 3.58, 53.13], [-2.89, 3.66, 53.13], [-1.05, 3.16, 53.61], [-7.75, 4.05, 53.6], [-6.15, 4.7, 52.92], [-12.86, 2.54, 52.91], [-9.24, 1.8, 52.36], [-2.52, 5.44, 52.37], [-10.01, 4.32, 51.33], [-3.31, 2.95, 51.3], [-12.85, 3.47, 51.18], [-6.13, 3.78, 51.19], [-11.63, 5.14, 50.88], [-4.94, 2.13, 50.87], [-2.31, 5.22, 50.56], [-9.01, 2.01, 50.55], [-0.88, 0.66, 50.38], [-7.58, 0.69, 50.34], [-3.82, 0.28, 50.05], [-10.52, 0.99, 50.03], [-4.93, 2.44, 49.03], [-11.63, 4.8, 49.04], [-7.75, 5.12, 49.0], [-1.06, 2.07, 49.0], [-12.8, 1.81, 48.17], [-6.07, 5.44, 48.21], [-4.33, 0.62, 48.1], [-10.98, 0.62, 48.08], [-8.87, 0.16, 47.84], [-2.16, 0.94, 47.9], [-0.79, 4.12, 47.65], [-7.51, 3.33, 47.6], [-5.34, 3.66, 47.4], [-12.08, 3.65, 47.41], [-10.31, 2.4, 47.26], [-3.58, 4.77, 47.24], [-1.88, 5.13, 46.52], [-8.61, 2.2, 46.51], [-4.79, 1.85, 46.49], [-11.46, 5.4, 46.48], [-5.88, 4.08, 45.41], [-12.62, 3.31, 45.39], [-8.82, 3.6, 45.15], [-2.14, 3.56, 45.21], [-7.38, 5.09, 44.97], [-0.73, 2.21, 44.96], [-11.44, 5.13, 44.65], [-4.68, 2.07, 44.66], [-10.0, 0.67, 44.47], [-3.28, 0.72, 44.41], [-12.94, 0.2, 44.21], [-6.19, 0.97, 44.23], [-0.63, 2.43, 43.13], [-7.35, 4.83, 43.14], [-3.54, 5.1, 43.1], [-10.2, 2.07, 43.11], [-8.51, 1.88, 42.36], [-1.83, 5.46, 42.38], [-0.08, 0.62, 42.23], [-6.73, 0.62, 42.21], [-4.62, 0.16, 41.97], [-11.3, 0.94, 42.03], [-9.94, 4.12, 41.78], [-3.26, 3.33, 41.73], [-1.09, 3.66, 41.53], [-7.83, 3.65, 41.54], [-6.06, 2.4, 41.39], [-12.73, 4.77, 41.37], [-11.03, 5.13, 40.65], [-4.36, 2.2, 40.64], [-0.53, 1.85, 40.62], [-7.21, 5.4, 40.61], [-1.62, 4.08, 39.54], [-8.37, 3.31, 39.52], [-4.57, 3.6, 39.28], [-11.29, 3.56, 39.34], [-3.13, 5.09, 39.1], [-9.88, 2.21, 39.09], [-7.19, 5.13, 38.78], [-0.43, 2.07, 38.79], [-5.75, 0.67, 38.6], [-12.42, 0.72, 38.54], [-8.69, 0.2, 38.34], [-1.94, 0.97, 38.36], [-9.77, 2.43, 37.26], [-3.1, 4.83, 37.27], [-12.68, 5.1, 37.23], [-5.95, 2.07, 37.24], [-4.25, 1.88, 36.49], [-10.98, 5.46, 36.51], [-9.23, 0.62, 36.36], [-2.48, 0.62, 36.34], [-0.37, 0.16, 36.1], [-7.05, 0.94, 36.16], [-5.69, 4.12, 35.91], [-12.41, 3.33, 35.86], [-10.21, 3.66, 35.7], [-3.57, 3.67, 35.69], [-1.76, 2.46, 35.57], [-8.47, 4.79, 35.53], [-6.79, 5.13, 34.76], [-0.1, 2.2, 34.76], [-9.61, 1.89, 34.76], [-2.94, 5.43, 34.7], [-10.74, 4.02, 33.73], [-4.02, 3.29, 33.71], [-0.27, 3.6, 33.36], [-6.95, 3.62, 33.37], [-12.26, 5.01, 33.23], [-5.53, 2.28, 33.16], [-2.92, 5.07, 32.87], [-9.6, 2.18, 32.93], [-1.69, 0.81, 32.59], [-8.36, 0.58, 32.68], [-4.53, 5.88, 32.39], [-11.23, 1.32, 32.54], [-5.26, 2.46, 31.34], [-12.05, 4.82, 31.41], [-8.42, 5.49, 31.0], [-1.69, 1.76, 30.89], [-0.05, 1.22, 30.23], [-6.84, 0.15, 30.23], [-4.96, 0.65, 30.57], [-11.63, 0.66, 30.71], [-9.71, 0.64, 30.21], [-2.97, 0.67, 30.06]], "relaxed_positions_A": [[-6.18, 5.84, 6.78], [-7.86, 1.9, 7.69], [-6.12, 3.88, 8.81], [-8.36, 5.94, 10.7], [-5.65, 1.98, 11.71], [-8.34, 3.97, 12.74], [-6.11, 0.0, 14.56], [-7.88, 1.98, 15.58], [-6.11, 3.97, 16.61], [-8.34, 0.0, 18.42], [-5.65, 1.98, 19.45], [-8.34, 3.97, 20.48], [-6.11, 0.0, 22.29], [-7.88, 1.98, 23.32], [-6.11, 3.97, 24.33], [-8.4, 0.01, 26.18], [-5.56, 2.03, 27.37], [-8.42, 3.88, 28.05], [-1.72, 5.84, 6.78], [-3.4, 1.9, 7.69], [-1.65, 3.88, 8.81], [-3.89, 5.94, 10.7], [-1.18, 1.98, 11.71], [-3.87, 3.97, 12.74], [-1.64, 0.0, 14.56], [-3.42, 1.98, 15.58], [-1.64, 3.97, 16.61], [-3.87, 0.0, 18.42], [-1.18, 1.98, 19.45], [-3.87, 3.97, 20.48], [-1.64, 0.0, 22.29], [-3.42, 1.98, 23.32], [-1.65, 3.97, 24.34], [-3.84, 0.04, 26.26], [-1.23, 2.02, 27.1], [-3.91, 4.08, 28.33], [-10.65, 5.84, 6.78], [-12.33, 1.9, 7.69], [-10.58, 3.88, 8.81], [-12.83, 5.94, 10.7], [-10.12, 1.98, 11.71], [-12.81, 3.97, 12.74], [-10.57, 0.0, 14.56], [-12.35, 1.98, 15.58], [-10.57, 3.97, 16.61], [-12.81, 0.0, 18.42], [-10.12, 1.98, 19.45], [-12.81, 3.97, 20.48], [-10.57, 0.0, 22.29], [-12.35, 1.98, 23.32], [-10.58, 3.96, 24.34], [-12.85, 0.01, 26.14], [-10.26, 1.96, 27.14], [-12.95, 4.02, 28.17], [-4.8, 3.66, 53.69], [-11.51, 3.59, 53.68], [-9.59, 3.59, 53.12], [-2.88, 3.67, 53.12], [-1.04, 3.18, 53.59], [-7.74, 4.07, 53.59], [-6.14, 4.71, 52.91], [-12.84, 2.55, 52.9], [-9.23, 1.81, 52.35], [-2.51, 5.45, 52.36], [-10.0, 4.33, 51.31], [-3.3, 2.96, 51.29], [-12.84, 3.48, 51.17], [-6.12, 3.79, 51.17], [-11.62, 5.15, 50.86], [-4.93, 2.14, 50.86], [-2.3, 5.23, 50.55], [-9.0, 2.02, 50.54], [-0.87, 0.67, 50.37], [-7.57, 0.7, 50.33], [-3.81, 0.3, 50.03], [-10.51, 1.0, 50.02], [-4.92, 2.45, 49.02], [-11.62, 4.81, 49.03], [-7.74, 5.13, 48.98], [-1.05, 2.08, 48.99], [-12.79, 1.82, 48.16], [-6.06, 5.46, 48.19], [-4.32, 0.63, 48.08], [-10.97, 0.64, 48.07], [-8.86, 0.17, 47.83], [-2.14, 0.95, 47.88], [-0.78, 4.14, 47.64], [-7.5, 3.34, 47.58], [-5.32, 3.67, 47.38], [-12.07, 3.66, 47.4], [-10.3, 2.41, 47.25], [-3.57, 4.79, 47.23], [-1.87, 5.14, 46.51], [-8.6, 2.22, 46.49], [-4.77, 1.87, 46.48], [-11.45, 5.41, 46.47], [-5.86, 4.09, 45.39], [-12.61, 3.32, 45.37], [-8.81, 3.62, 45.13], [-2.13, 3.57, 45.2], [-7.37, 5.1, 44.95], [-0.72, 2.23, 44.95], [-11.43, 5.14, 44.64], [-4.67, 2.08, 44.65], [-9.99, 0.69, 44.46], [-3.26, 0.73, 44.4], [-12.93, 0.21, 44.2], [-6.18, 0.98, 44.22], [-0.61, 2.44, 43.12], [-7.34, 4.84, 43.12], [-3.52, 5.11, 43.09], [-10.19, 2.08, 43.1], [-8.49, 1.89, 42.34], [-1.82, 5.47, 42.37], [-0.07, 0.63, 42.21], [-6.72, 0.64, 42.2], [-4.61, 0.17, 41.96], [-11.29, 0.95, 42.01], [-9.93, 4.14, 41.77], [-3.25, 3.34, 41.71], [-1.07, 3.67, 41.51], [-7.82, 3.66, 41.53], [-6.04, 2.41, 41.38], [-12.72, 4.79, 41.36], [-11.02, 5.14, 40.64], [-4.34, 2.22, 40.62], [-0.52, 1.87, 40.61], [-7.2, 5.41, 40.6], [-1.61, 4.09, 39.52], [-8.36, 3.32, 39.5], [-4.55, 3.62, 39.26], [-11.28, 3.57, 39.33], [-3.12, 5.1, 39.08], [-9.87, 2.23, 39.08], [-7.18, 5.14, 38.77], [-0.42, 2.08, 38.78], [-5.73, 0.69, 38.59], [-12.41, 0.73, 38.53], [-8.68, 0.21, 38.33], [-1.93, 0.98, 38.35], [-9.76, 2.44, 37.25], [-3.09, 4.84, 37.25], [-12.67, 5.11, 37.22], [-5.94, 2.08, 37.23], [-4.24, 1.89, 36.47], [-10.97, 5.47, 36.49], [-9.21, 0.63, 36.34], [-2.47, 0.64, 36.33], [-0.36, 0.17, 36.09], [-7.04, 0.95, 36.14], [-5.68, 4.14, 35.9], [-12.4, 3.34, 35.84], [-10.19, 3.67, 35.68], [-3.56, 3.68, 35.68], [-1.74, 2.49, 35.57], [-8.46, 4.79, 35.53], [-6.79, 5.12, 34.75], [-0.09, 2.23, 34.74], [-9.6, 1.89, 34.74], [-2.93, 5.45, 34.69], [-10.73, 4.04, 33.71], [-4.02, 3.31, 33.69], [-0.26, 3.63, 33.37], [-6.94, 3.6, 33.39], [-12.25, 5.02, 33.22], [-5.52, 2.29, 33.18], [-2.92, 5.1, 32.86], [-9.59, 2.19, 32.91], [-1.71, 0.84, 32.58], [-8.38, 0.57, 32.66], [-4.52, 5.9, 32.38], [-11.22, 1.35, 32.51], [-5.3, 2.47, 31.36], [-12.05, 4.82, 31.41], [-8.41, 5.5, 30.99], [-1.69, 1.79, 30.89], [-0.07, 1.2, 30.23], [-6.85, 0.18, 30.24], [-4.97, 0.68, 30.56], [-11.63, 0.66, 30.68], [-9.7, 0.63, 30.19], [-2.99, 0.74, 30.06]], "largest_force_eV_per_A": 0.018}, "notes_on_the_results": {"warnings": ["MgTe₂O₅'s bare levels, and so the dipole, are those of its partly filled plane, and may be far from a real surface's. So may the line-up, where the crystals hardly bond."]}, "run_times": ["structure search with the learned potential PET-MAD and D3 (182 atoms): 531 s on 16 vCPUs (AMD EPYC).", "r²SCAN+rVV10 potentials and edges of a bulk crystal in our DFT code, 2 runs (3 to 32 atoms): 4 to 8 s each on 16 vCPUs (AMD EPYC).", "HSE06 band edges of a bulk crystal in our DFT code (3 atoms): 7 s on 16 vCPUs (AMD EPYC).", "HSE06 band edges of a bulk crystal in our DFT code (32 atoms): 12 s on 60 vCPUs (AMD EPYC).", "r²SCAN+rVV10 relaxation of a slab in our DFT code, 3 runs (54 to 182 atoms): 180 to 969 s each on 16 vCPUs (Intel Xeon).", "r²SCAN+rVV10 single point of a slab in our DFT code, 3 runs (54 to 182 atoms): 33 to 355 s each on 16 vCPUs (AMD EPYC)."]}